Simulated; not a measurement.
{"property": "wetting of a surface by a metal: the energies of its first pseudomorphic layers", "metal": "Re", "substrate": "Ir(100)", "series": ["Whole layers on Ir(100), by the metal", "Whole layers of Re, by the substrate"], "slab": "The slab was cut from the bulk crystal, and its lowest 2 atoms are held. Its cell has 9 atoms.", "method": "Plane-wave PAW DFT, with a dipole correction, a 18×18 k-mesh shifted off Γ and 0.15 eV of Gaussian smearing, from which the energies are extrapolated to none. r²SCAN+rVV10 (cutoff 570 eV) chose the structures. PBEsol (420 eV), rev-vdW-DF2 (420 eV) and RPBE (420 eV) relaxed those again wherever they give a value, with no wider search. Each of these has its own lattice constant. In the DFT code each final energy had a search for lower electronic states with collinear spins, which doesn't try every magnetic order. There is no spin–orbit, zero-point or thermal term, and no vibrations were calculated. The free atom is in each method's lowest state, which needn't be the real atom's.", "search": "Each layer has one atom in the face's smallest cell. It was relaxed from each deep hollow of the best stack so far. The stacks of two and three were also built whole on the clean slab, with each layer in either of its two deepest places, and relaxed. Each method then relaxed the best again from a shifted start with no symmetry, while the other places may be saddles. The buried layer began as the first, with its atom and the substrate's top one swapped. The face's smallest cell allows nothing with a longer period, such as a slightly denser or looser layer, a dislocation, a ripple, or an alloy or antiferromagnetic order within a layer, any of which could lie lower. The clean face is unreconstructed too, which favours wetting where the real one reconstructs.", "definitions": "A layer's energy is the best stack's with it less the best without it, for each atom, over the unstrained bulk metal. If the first is negative, a whole layer is lower than large islands on this bare surface, so the metal wets it in equilibrium. If it's positive, this pseudomorphic layer alone doesn't wet.", "known_errors": "This method missed our own mark against measurements. In r²SCAN+rVV10 the first layer's sign gave the observed growth in 29 of 35 pairs, and wrongly said 'wets' in 1 and 'does not wet' in 5, while guessing that metals alone are wetted gets 29. Most of the latter misses are cobalt's. Real growth needn't be in equilibrium, and no nitride or carbide was among those pairs. On twelve of their own faces, metals' layers, which should be zero, were within 0.04 eV of it (about 1% of their cohesive energies). The smallest cell can hold a layer that isn't stable. ", "layers'_energies_over_the_bulk_metal_eV": {"layer 1": {"r²SCAN+rVV10": 0.34, "PBEsol": 0.35, "rev-vdW-DF2": 0.35, "RPBE": 0.4}, "layer 2": {"r²SCAN+rVV10": -0.03, "PBEsol": -0.02, "rev-vdW-DF2": -0.03, "RPBE": -0.03}, "layer 3": {"r²SCAN+rVV10": -0.03, "PBEsol": -0.03, "rev-vdW-DF2": -0.03, "RPBE": -0.03}}, "agreement_on_the_sign": {"layer 1": "all 4 methods agree", "layer 2": "too close to tell, as a value is within 0.04 eV of zero", "layer 3": "too close to tell, as a value is within 0.04 eV of zero"}, "first_layer's_change_of_the_surface_energy_J_per_m2": {"r²SCAN+rVV10": 0.74, "PBEsol": 0.76, "rev-vdW-DF2": 0.76, "RPBE": 0.84}, "first_layer's_binding_against_free_atoms_eV": {"r²SCAN+rVV10": 7.62, "PBEsol": 8.44, "rev-vdW-DF2": 7.73, "RPBE": 6.65}, "first_layer_buried_under_the_substrate's_top_layer_over_lying_on_it_eV": {"r²SCAN+rVV10": -1.0, "PBEsol": -0.99, "rev-vdW-DF2": -0.98, "RPBE": -1.02}, "free_atom's_unpaired_electrons": {"r²SCAN+rVV10": 5.0, "PBEsol": 5.0, "rev-vdW-DF2": 5.0, "RPBE": 5.0}, "bulk_metal_cohesive_energy_eV": {"r²SCAN+rVV10": 7.96, "PBEsol": 8.79, "rev-vdW-DF2": 8.08, "RPBE": 7.04}, "in_r²SCAN+rVV10": {"surface_cell_ang": [[2.711, 0.0], [0.0, 2.711]], "bulk_metal": "hcp, with a = 2.752 Å and c = 4.453 Å", "principal_strains_of_the_layers_percent": {"against fcc (100) at the same volume per atom": [-1.2, -1.2]}, "clean_slab": {"work_function_eV": 5.73}, "with 1 layer": {"neighbours_beneath_from_the_first_layer_up": ["4 Ir at 2.64 Å, and straight above Ir at a depth of 3.84 Å"], "bader_charges_from_the_first_layer_up_e": [0.26], "Hirshfeld_moments_from_the_first_layer_up_muB": [0.0], "top_layer's_d_band_centre_within_-10_to_8_eV_of_the_Fermi_level_eV": -0.98, "work_function_eV": 5.4, "atoms_ang": ["Ir 0.000 0.000 2.000", "Ir 1.356 1.356 3.917", "Ir 0.000 0.000 5.828", "Ir 1.356 1.356 7.756", "Ir 0.000 0.000 9.666", "Ir 1.356 1.356 11.584", "Ir 0.000 0.000 13.510", "Ir 1.356 1.356 15.382", "Ir 0.000 0.000 17.414", "Re 1.356 1.356 19.222"]}, "with 2 layers": {"neighbours_beneath_from_the_first_layer_up": ["4 Ir at 2.72 Å, and straight above Ir at a depth of 3.88 Å", "4 Re at 2.66 Å, and straight above Ir at a depth of 3.78 Å"], "bader_charges_from_the_first_layer_up_e": [0.36, -0.08], "Hirshfeld_moments_from_the_first_layer_up_muB": [0.0, 0.0], "top_layer's_d_band_centre_within_-10_to_8_eV_of_the_Fermi_level_eV": -0.84, "work_function_eV": 4.86, "atoms_ang": ["Ir 0.000 0.000 2.000", "Ir 1.356 1.356 3.917", "Ir 0.000 0.000 5.828", "Ir 1.356 1.356 7.758", "Ir 0.000 0.000 9.667", "Ir 1.356 1.356 11.582", "Ir 0.000 0.000 13.505", "Ir 1.356 1.356 15.408", "Ir 0.000 0.000 17.355", "Re 1.356 1.356 19.289", "Re 2.712 2.712 21.134"]}, "with 3 layers": {"neighbours_beneath_from_the_first_layer_up": ["4 Ir at 2.69 Å, and straight above Ir at a depth of 3.87 Å", "4 Re at 2.77 Å, and straight above Ir at a depth of 3.88 Å", "4 Re at 2.66 Å, and straight above Re at a depth of 3.84 Å"], "bader_charges_from_the_first_layer_up_e": [0.3, 0.09, -0.09], "Hirshfeld_moments_from_the_first_layer_up_muB": [0.0, 0.0, 0.0], "top_layer's_d_band_centre_within_-10_to_8_eV_of_the_Fermi_level_eV": -0.77, "work_function_eV": 4.81, "atoms_ang": ["Ir 0.000 0.000 2.000", "Ir 1.356 1.356 3.917", "Ir 0.000 0.000 5.829", "Ir 1.356 1.356 7.758", "Ir 0.001 0.001 9.669", "Ir 1.357 1.357 11.588", "Ir 0.002 0.002 13.510", "Ir 1.357 1.357 15.400", "Ir 0.001 0.001 17.388", "Re 1.356 1.356 19.273", "Re 2.712 2.712 21.272", "Re 4.067 4.067 23.110"]}, "with the buried layer": {"top_atoms_ang": ["Ir 0.000 0.000 13.481", "Ir 1.356 1.356 15.466", "Re 0.000 0.000 17.376", "Ir 1.356 1.356 19.153"]}}, "run_times": ["r²SCAN+rVV10 relaxation of a bulk metal in the DFT code, 2 runs (1 to 2 atoms): 12 to 18 s each on 8 vCPUs (AMD EPYC).", "r²SCAN+rVV10 relaxation of a clean slab (9 atoms): 123 s on 16 vCPUs (AMD EPYC).", "r²SCAN+rVV10 relaxation of whole layers, with the search for lower states, in the DFT code, 16 runs (10 to 12 atoms): 241 to 928 s each on 8 vCPUs (AMD EPYC, Intel Xeon).", "r²SCAN+rVV10 relaxation of whole layers from a shifted start, with no symmetry, in the DFT code, 8 runs (10 to 12 atoms): 150 to 222 s each on 8 vCPUs (AMD EPYC).", "PBEsol relaxation of a bulk metal in the DFT code, 2 runs (1 to 2 atoms): 8 to 9 s each on 8 vCPUs (AMD EPYC).", "PBEsol relaxation of a clean slab (9 atoms): 9 s on 16 vCPUs (AMD EPYC).", "PBEsol relaxation of whole layers, with the search for lower states, in the DFT code, 4 runs (10 to 12 atoms): 88 to 141 s each on 8 vCPUs (AMD EPYC).", "PBEsol relaxation of whole layers from a shifted start, with no symmetry, in the DFT code, 4 runs (10 to 12 atoms): 58 to 96 s each on 8 vCPUs (AMD EPYC).", "rev-vdW-DF2 relaxation of a bulk metal in the DFT code, 2 runs (1 to 2 atoms): 7 to 11 s each on 8 vCPUs (AMD EPYC).", "rev-vdW-DF2 relaxation of a clean slab (9 atoms): 11 s on 16 vCPUs (AMD EPYC).", "rev-vdW-DF2 relaxation of whole layers, with the search for lower states, in the DFT code, 4 runs (10 to 12 atoms): 85 to 154 s each on 8 vCPUs (AMD EPYC).", "rev-vdW-DF2 relaxation of whole layers from a shifted start, with no symmetry, in the DFT code, 4 runs (10 to 12 atoms): 44 to 111 s each on 8 vCPUs (AMD EPYC).", "RPBE relaxation of a bulk metal in the DFT code, 2 runs (1 to 2 atoms): 8 to 9 s each on 8 vCPUs (AMD EPYC).", "RPBE relaxation of a clean slab (9 atoms): 9 s on 16 vCPUs (AMD EPYC).", "RPBE relaxation of whole layers, with the search for lower states, in the DFT code, 4 runs (10 to 12 atoms): 102 to 148 s each on 8 vCPUs (AMD EPYC).", "RPBE relaxation of whole layers from a shifted start, with no symmetry, in the DFT code, 4 runs (10 to 12 atoms): 56 to 96 s each on 8 vCPUs (AMD EPYC).", "r²SCAN+rVV10 single point of a clean slab, with the search for lower states, in the DFT code (9 atoms): 98 s on 16 vCPUs (AMD EPYC).", "r²SCAN+rVV10 states of a free atom in the DFT code (1 atoms): 43 s on 8 vCPUs (AMD EPYC).", "PBEsol single point of a clean slab, with the search for lower states, in the DFT code (9 atoms): 37 s on 16 vCPUs (AMD EPYC).", "PBEsol states of a free atom in the DFT code (1 atoms): 11 s on 8 vCPUs (AMD EPYC).", "rev-vdW-DF2 single point of a clean slab, with the search for lower states, in the DFT code (9 atoms): 44 s on 16 vCPUs (AMD EPYC).", "rev-vdW-DF2 states of a free atom in the DFT code (1 atoms): 17 s on 8 vCPUs (AMD EPYC).", "RPBE single point of a clean slab, with the search for lower states, in the DFT code (9 atoms): 42 s on 16 vCPUs (AMD EPYC).", "RPBE states of a free atom in the DFT code (1 atoms): 10 s on 8 vCPUs (AMD EPYC)."]}